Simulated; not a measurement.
{"series": "Adsorption of compounds of W on bare MgO(100)", "what_changes": "the ligands", "about": "These values are gathered from the members' own records, and the series may have further members that aren't given here. A pair of members is compared in the methods that have both. The methods disagree on it if two put it in opposite orders, each by more than any stated margin, and it's otherwise too close to tell if one is within that margin. Signs are counted likewise. A percentage is null where the mean size is within the margin. Agreement between methods doesn't show that they're right.", "quantities": [{"quantity": "adsorption energy, in eV", "methods_and_checks": ["Plane-wave PAW DFT, with one adsorbate in a periodic slab's cell. A learned potential proposed the poses, r²SCAN+rVV10 relaxed the best, and the other functionals took its lowest structure, which they relaxed again on metals and left as it was elsewhere, so another form may be lower in them. Each value is for the lowest structure found in which the adsorbate stays whole, counted from the clean slab and the free adsorbate, and is negative for binding. A member that reacted in every start, or in effect in its lowest structure, is missing. Reactions weren't searched for and no barrier was calculated, so a member with no remark on a lower product may be only metastable too. Members can also differ in their cell, as each one's coverage shows, and unlike surfaces in their slab's thickness and in how fully they're ended."], "members": [{"member": "WCl5", "note": "0.7 per nm²; W bonded to the surface's O at 1.87 Å, with 1 Mg–O bond of the slab opened; its class is unchecked against measurements", "r²SCAN+rVV10": -3.06, "rev-vdW-DF2": -2.61, "RPBE-D3": -2.8, "HSE06-D3": -3.52, "ωB97M-V": -3.19}, {"member": "WF6", "note": "0.7 per nm²; W bonded to the surface's O at 1.94 Å, with 1 Mg–O bond of the slab opened; its class is unchecked against measurements", "r²SCAN+rVV10": -2.3, "rev-vdW-DF2": -1.77, "RPBE-D3": -1.49, "HSE06-D3": -2.36, "ωB97M-V": -2.2}, {"member": "W(CO)6", "note": "0.7 per nm²; C bonded to the surface's O at 1.41 Å; its class is unchecked against measurements", "r²SCAN+rVV10": -0.62, "rev-vdW-DF2": -0.28, "RPBE-D3": -0.22, "HSE06-D3": -0.89, "ωB97M-V": -0.5}, {"member": "W(NtBu)2(NMe2)2", "note": "0.6 per nm²; W bonded to the surface's O at 2.12 Å; its class is unchecked against measurements", "r²SCAN+rVV10": -1.78, "rev-vdW-DF2": -1.3, "RPBE-D3": -1.88, "HSE06-D3": -2.18, "ωB97M-V": -1.93}], "agreement": {"margin": 0.05, "all methods": {"on_each_member's_sign": {"agree": 4, "disagree": 0}, "on_each_pair's_order": {"agree": 5, "disagree": 1}}, "rev-vdW-DF2 against r²SCAN+rVV10": {"on_each_member's_sign": {"agree": 4, "disagree": 0}, "on_each_pair's_order": {"agree": 6, "disagree": 0}, "mean_difference": 0.45, "mean_absolute_difference_as_percent_of_the_mean_size": 23.2, "mean_absolute_difference_in_changes_between_members_as_percent_of_their_mean_size": 7.7}, "RPBE-D3 against r²SCAN+rVV10": {"on_each_member's_sign": {"agree": 4, "disagree": 0}, "on_each_pair's_order": {"agree": 5, "disagree": 1}, "mean_difference": 0.343, "mean_absolute_difference_as_percent_of_the_mean_size": 20.2, "mean_absolute_difference_in_changes_between_members_as_percent_of_their_mean_size": 36.6}, "HSE06-D3 against r²SCAN+rVV10": {"on_each_member's_sign": {"agree": 4, "disagree": 0}, "on_each_pair's_order": {"agree": 6, "disagree": 0}, "mean_difference": -0.298, "mean_absolute_difference_as_percent_of_the_mean_size": 15.3, "mean_absolute_difference_in_changes_between_members_as_percent_of_their_mean_size": 17.0}, "ωB97M-V against r²SCAN+rVV10": {"on_each_member's_sign": {"agree": 4, "disagree": 0}, "on_each_pair's_order": {"agree": 6, "disagree": 0}, "mean_difference": -0.015, "mean_absolute_difference_as_percent_of_the_mean_size": 6.4, "mean_absolute_difference_in_changes_between_members_as_percent_of_their_mean_size": 13.3}}}]}